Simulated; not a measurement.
{"formula": "Ca2TiO(PO4)2", "space_group": "Cc", "property": "Raman spectrum", "method": {"name": "harmonic modes at Γ, from force constants, Born charges and Raman tensors by perturbation theory in r²SCAN, with Placzek's formula for a powder's areas at 532 nm and 300 K, off resonance", "program": "The DFT code, with our own scripts for the modes, their symmetries and their areas", "known_error": "In our tests on 40 insulators, half of 110 measured Raman lines were met within 1.4%, and nine in ten within 7%; the line of largest area was the one that is measured strongest in 8 of 10 crystals (whose spectra we took from memory), and no efficiency was set against a measured one."}, "notes": ["Strongest means of largest area. Widths aren't calculated, and a narrow line may stand taller.", "Only a few kinds of bond are examined in naming a mode's motion, so it may also stretch others.", "Stability away from Γ wasn't calculated.", "The remaining notes are on the crystal's structure and ground state.", "In a wide-gap oxide of Ti, V, Nb, Ta, Mo or W, the gap in r²SCAN is typically 0 to 15% below the measured edge of absorption, by our tests."], "structure": {"cell": {"a": 7.155, "b": 15.482, "c": 6.659, "beta": 120.02}, "sites": [["Ca", "4a", 0, 0.0428, 0], ["Ca", "4a", 0.0045, 0.3781, 0.5068], ["Ti", "4a", 0.2376, 0.2467, 0.2414], ["P", "4a", 0.004, 0.1608, 0.5078], ["P", "4a", 0.0038, 0.4265, 0.0073], ["O", "4a", 0.005, 0.2013, 0.0105], ["O", "4a", 0.1168, 0.1038, 0.7236], ["O", "4a", 0.1174, 0.3658, 0.2241], ["O", "4a", 0.1664, 0.2223, 0.4882], ["O", "4a", 0.1753, 0.482, 0.0012], ["O", "4a", 0.3336, 0.0185, 0.5166], ["O", "4a", 0.3441, 0.2762, 0.0259], ["O", "4a", 0.3896, 0.3963, 0.7925], ["O", "4a", 0.3923, 0.1333, 0.2895]], "relaxed_in": "r²SCAN", "starting_structure": "a guess, made by putting other elements into another crystal's structure, and relaxing or resizing it with learned potentials"}, "values": {"lines_allowed_by_symmetry": 81, "strongest_line_cm-1": 135, "strongest_line_percent_of_area": 12, "strongest_line_efficiency_1e-9_per_cm_per_sr": 330, "total_efficiency_1e-9_per_cm_per_sr": 2800, "lines": [{"frequency_cm-1": 56, "symmetry": "A′", "area_percent_of_strongest": 5, "kinetic_energy_and_motion": "Ca 70%, O 22%"}, {"frequency_cm-1": 72, "symmetry": "A″", "area_percent_of_strongest": 1, "kinetic_energy_and_motion": "O 62%, Ca 31%"}, {"frequency_cm-1": 75, "symmetry": "A′", "area_percent_of_strongest": 11, "kinetic_energy_and_motion": "Ca 50%, O 41%"}, {"frequency_cm-1": 78, "symmetry": "A″", "area_percent_of_strongest": "<1", "kinetic_energy_and_motion": "Ca 77%, O 16%"}, {"frequency_cm-1": 99, "symmetry": "A″", "area_percent_of_strongest": "<1", "kinetic_energy_and_motion": "O 69%, Ca 24%"}, {"frequency_cm-1": 112, "symmetry": "A″", "area_percent_of_strongest": "<1", "kinetic_energy_and_motion": "O 51%, Ca 33%, P 16%"}, {"frequency_cm-1": 135, "symmetry": "A′", "area_percent_of_strongest": 100, "kinetic_energy_and_motion": "Ca 45%, O 38%"}, {"frequency_cm-1": 140, "symmetry": "A′", "area_percent_of_strongest": 47, "kinetic_energy_and_motion": "Ca 38%, O 31%, Ti 22%"}, {"frequency_cm-1": 141, "symmetry": "A″", "area_percent_of_strongest": 11, "kinetic_energy_and_motion": "O 58%, Ca 30%"}, {"frequency_cm-1": 146, "symmetry": "A″", "area_percent_of_strongest": 4, "kinetic_energy_and_motion": "Ca 52%, O 29%, Ti 15%"}, {"frequency_cm-1": 151, "symmetry": "A′", "area_percent_of_strongest": 8, "kinetic_energy_and_motion": "Ca 68%, O 23%"}, {"frequency_cm-1": 153, "symmetry": "A′", "area_percent_of_strongest": 5, "kinetic_energy_and_motion": "O 51%, Ca 32%"}, {"frequency_cm-1": 159, "symmetry": "A′", "area_percent_of_strongest": 11, "kinetic_energy_and_motion": "O 50%, Ca 41%"}, {"frequency_cm-1": 169, "symmetry": "A″", "area_percent_of_strongest": "<1", "kinetic_energy_and_motion": "Ca 59%, O 30%"}, {"frequency_cm-1": 174, "symmetry": "A′", "area_percent_of_strongest": 31, "kinetic_energy_and_motion": "O 35%, Ca 34%, Ti 24%"}, {"frequency_cm-1": 180, "symmetry": "A″", "area_percent_of_strongest": 2, "kinetic_energy_and_motion": "O 53%, Ca 41%"}, {"frequency_cm-1": 186, "symmetry": "A″", "area_percent_of_strongest": 3, "kinetic_energy_and_motion": "Ca 60%, O 33%"}, {"frequency_cm-1": 195, "symmetry": "A′", "area_percent_of_strongest": 4, "kinetic_energy_and_motion": "O 49%, Ca 38%"}, {"frequency_cm-1": 200, "symmetry": "A″", "area_percent_of_strongest": "<1", "kinetic_energy_and_motion": "O 67%, Ca 17%"}, {"frequency_cm-1": 200, "symmetry": "A′", "area_percent_of_strongest": 2, "kinetic_energy_and_motion": "O 58%, Ca 23%, P 18%; shifts PO₄ groups"}, {"frequency_cm-1": 202, "symmetry": "A′", "area_percent_of_strongest": 15, "kinetic_energy_and_motion": "O 62%, Ca 28%"}, {"frequency_cm-1": 204, "symmetry": "A″", "area_percent_of_strongest": 6, "kinetic_energy_and_motion": "O 60%, Ca 25%"}, {"frequency_cm-1": 213, "symmetry": "A′", "area_percent_of_strongest": 11, "kinetic_energy_and_motion": "O 51%, Ca 21%, P 18%"}, {"frequency_cm-1": 216, "symmetry": "A″", "area_percent_of_strongest": 2, "kinetic_energy_and_motion": "Ca 53%, O 43%"}, {"frequency_cm-1": 222, "symmetry": "A′", "area_percent_of_strongest": 45, "kinetic_energy_and_motion": "O 60%, Ca 18%"}, {"frequency_cm-1": 244, "symmetry": "A′", "area_percent_of_strongest": 55, "kinetic_energy_and_motion": "O 76%, Ti 18%; turns PO₄ groups"}, {"frequency_cm-1": 245, "symmetry": "A″", "area_percent_of_strongest": 16, "kinetic_energy_and_motion": "O 75%; turns PO₄ groups"}, {"frequency_cm-1": 252, "symmetry": "A″", "area_percent_of_strongest": 6, "kinetic_energy_and_motion": "O 58%"}, {"frequency_cm-1": 254, "symmetry": "A″", "area_percent_of_strongest": 4, "kinetic_energy_and_motion": "O 66%, P 22%; shifts PO₄ groups"}, {"frequency_cm-1": 261, "symmetry": "A′", "area_percent_of_strongest": 15, "kinetic_energy_and_motion": "O 87%; turns PO₄ groups"}, {"frequency_cm-1": 270, "symmetry": "A″", "area_percent_of_strongest": 2, "kinetic_energy_and_motion": "O 66%"}, {"frequency_cm-1": 274, "symmetry": "A′", "area_percent_of_strongest": 6, "kinetic_energy_and_motion": "Ti 50%, O 37%"}, {"frequency_cm-1": 288, "symmetry": "A″", "area_percent_of_strongest": "<1", "kinetic_energy_and_motion": "O 65%, Ti 21%"}, {"frequency_cm-1": 296, "symmetry": "A′", "area_percent_of_strongest": 5, "kinetic_energy_and_motion": "O 75%"}, {"frequency_cm-1": 302, "symmetry": "A′", "area_percent_of_strongest": 6, "kinetic_energy_and_motion": "O 74%"}, {"frequency_cm-1": 305, "symmetry": "A″", "area_percent_of_strongest": 1, "kinetic_energy_and_motion": "Ti 47%, O 45%"}, {"frequency_cm-1": 306, "symmetry": "A′", "area_percent_of_strongest": 9, "kinetic_energy_and_motion": "O 67%, Ti 16%"}, {"frequency_cm-1": 321, "symmetry": "A′", "area_percent_of_strongest": 6, "kinetic_energy_and_motion": "O 66%, Ti 25%"}, {"frequency_cm-1": 326, "symmetry": "A″", "area_percent_of_strongest": 2, "kinetic_energy_and_motion": "O 82%"}, {"frequency_cm-1": 350, "symmetry": "A″", "area_percent_of_strongest": 6, "kinetic_energy_and_motion": "O 58%, Ti 38%"}, {"frequency_cm-1": 353, "symmetry": "A′", "area_percent_of_strongest": 45, "kinetic_energy_and_motion": "O 95%"}, {"frequency_cm-1": 359, "symmetry": "A″", "area_percent_of_strongest": 5, "kinetic_energy_and_motion": "O 80%"}, {"frequency_cm-1": 395, "symmetry": "A″", "area_percent_of_strongest": "<1", "kinetic_energy_and_motion": "O 90%; bends PO₄ groups"}, {"frequency_cm-1": 399, "symmetry": "A′", "area_percent_of_strongest": 2, "kinetic_energy_and_motion": "O 100%; bends PO₄ groups"}, {"frequency_cm-1": 419, "symmetry": "A″", "area_percent_of_strongest": 8, "kinetic_energy_and_motion": "O 92%; bends PO₄ groups"}, {"frequency_cm-1": 430, "symmetry": "A′", "area_percent_of_strongest": 21, "kinetic_energy_and_motion": "O 98%; bends PO₄ groups"}, {"frequency_cm-1": 442, "symmetry": "A″", "area_percent_of_strongest": 2, "kinetic_energy_and_motion": "O 86%; bends PO₄ groups"}, {"frequency_cm-1": 449, "symmetry": "A′", "area_percent_of_strongest": 11, "kinetic_energy_and_motion": "O 98%; bends PO₄ groups"}, {"frequency_cm-1": 498, "symmetry": "A′", "area_percent_of_strongest": 8, "kinetic_energy_and_motion": "O 89%; bends PO₄ groups"}, {"frequency_cm-1": 504, "symmetry": "A″", "area_percent_of_strongest": 4, "kinetic_energy_and_motion": "O 73%, Ti 22%; stretches Ti–O"}, {"frequency_cm-1": 507, "symmetry": "A″", "area_percent_of_strongest": 7, "kinetic_energy_and_motion": "O 86%; bends PO₄ groups"}, {"frequency_cm-1": 529, "symmetry": "A″", "area_percent_of_strongest": "<1", "kinetic_energy_and_motion": "O 71%, P 28%; bends PO₄ groups"}, {"frequency_cm-1": 537, "symmetry": "A′", "area_percent_of_strongest": 9, "kinetic_energy_and_motion": "O 70%, P 27%; bends PO₄ groups"}, {"frequency_cm-1": 544, "symmetry": "A′", "area_percent_of_strongest": 12, "kinetic_energy_and_motion": "O 79%, P 19%; bends PO₄ groups"}, {"frequency_cm-1": 569, "symmetry": "A″", "area_percent_of_strongest": 2, "kinetic_energy_and_motion": "O 75%, P 20%; bends PO₄ groups"}, {"frequency_cm-1": 571, "symmetry": "A′", "area_percent_of_strongest": 44, "kinetic_energy_and_motion": "O 82%; bends PO₄ groups"}, {"frequency_cm-1": 573, "symmetry": "A″", "area_percent_of_strongest": 15, "kinetic_energy_and_motion": "O 69%, P 25%; bends PO₄ groups"}, {"frequency_cm-1": 593, "symmetry": "A′", "area_percent_of_strongest": 32, "kinetic_energy_and_motion": "O 76%, P 18%; bends PO₄ groups"}, {"frequency_cm-1": 597, "symmetry": "A″", "area_percent_of_strongest": "<1", "kinetic_energy_and_motion": "O 71%, P 28%; bends PO₄ groups"}, {"frequency_cm-1": 603, "symmetry": "A′", "area_percent_of_strongest": 51, "kinetic_energy_and_motion": "O 78%, P 15%; bends PO₄ groups"}, {"frequency_cm-1": 612, "symmetry": "A″", "area_percent_of_strongest": 11, "kinetic_energy_and_motion": "O 69%, P 26%; bends PO₄ groups"}, {"frequency_cm-1": 619, "symmetry": "A″", "area_percent_of_strongest": 4, "kinetic_energy_and_motion": "O 74%, P 24%; bends PO₄ groups"}, {"frequency_cm-1": 619, "symmetry": "A′", "area_percent_of_strongest": 11, "kinetic_energy_and_motion": "O 73%, P 26%; bends PO₄ groups"}, {"frequency_cm-1": 624, "symmetry": "A′", "area_percent_of_strongest": 21, "kinetic_energy_and_motion": "O 70%, P 22%; bends PO₄ groups"}, {"frequency_cm-1": 825, "symmetry": "A″", "area_percent_of_strongest": 2, "kinetic_energy_and_motion": "O 75%, Ti 18%; stretches Ti–O"}, {"frequency_cm-1": 913, "symmetry": "A′", "area_percent_of_strongest": "<1", "kinetic_energy_and_motion": "O 60%, P 40%; stretches P–O antisymmetrically"}, {"frequency_cm-1": 930, "symmetry": "A″", "area_percent_of_strongest": 3, "kinetic_energy_and_motion": "O 70%, P 30%; stretches P–O antisymmetrically"}, {"frequency_cm-1": 943, "symmetry": "A″", "area_percent_of_strongest": 2, "kinetic_energy_and_motion": "O 82%, P 18%; stretches P–O"}, {"frequency_cm-1": 953, "symmetry": "A′", "area_percent_of_strongest": "<1", "kinetic_energy_and_motion": "O 63%, P 36%; stretches P–O antisymmetrically"}, {"frequency_cm-1": 956, "symmetry": "A′", "area_percent_of_strongest": "<1", "kinetic_energy_and_motion": "O 93%; stretches P–O"}, {"frequency_cm-1": 969, "symmetry": "A″", "area_percent_of_strongest": "<1", "kinetic_energy_and_motion": "O 97%; stretches P–O symmetrically"}, {"frequency_cm-1": 985, "symmetry": "A′", "area_percent_of_strongest": 2, "kinetic_energy_and_motion": "O 98%; stretches P–O symmetrically"}, {"frequency_cm-1": 1036, "symmetry": "A″", "area_percent_of_strongest": "<1", "kinetic_energy_and_motion": "O 69%, P 30%; stretches P–O antisymmetrically"}, {"frequency_cm-1": 1038, "symmetry": "A′", "area_percent_of_strongest": 5, "kinetic_energy_and_motion": "O 66%, P 34%; stretches P–O antisymmetrically"}, {"frequency_cm-1": 1041, "symmetry": "A″", "area_percent_of_strongest": "<1", "kinetic_energy_and_motion": "O 63%, P 36%; stretches P–O antisymmetrically"}, {"frequency_cm-1": 1069, "symmetry": "A′", "area_percent_of_strongest": "<1", "kinetic_energy_and_motion": "O 56%, P 44%; stretches P–O antisymmetrically"}, {"frequency_cm-1": 1074, "symmetry": "A″", "area_percent_of_strongest": 1, "kinetic_energy_and_motion": "O 56%, P 44%; stretches P–O antisymmetrically"}, {"frequency_cm-1": 1088, "symmetry": "A″", "area_percent_of_strongest": "<1", "kinetic_energy_and_motion": "O 67%, P 32%; stretches P–O antisymmetrically"}, {"frequency_cm-1": 1129, "symmetry": "A′", "area_percent_of_strongest": 20, "kinetic_energy_and_motion": "O 60%, P 40%; stretches P–O antisymmetrically"}, {"frequency_cm-1": 1145, "symmetry": "A″", "area_percent_of_strongest": 2, "kinetic_energy_and_motion": "O 57%, P 43%; stretches P–O antisymmetrically"}, {"frequency_cm-1": 1148, "symmetry": "A′", "area_percent_of_strongest": "<1", "kinetic_energy_and_motion": "O 57%, P 42%; stretches P–O antisymmetrically"}], "optical_modes_by_where_symmetry_allows_them": {"Raman and infrared": "40A′ + 41A″"}, "mean_electronic_permittivity": 3.5}, "ground_state": {"method": "r²SCAN", "program": "dft", "energy_above_hull_meV_per_atom": 10, "magnetic_order": "none"}, "notes_on_the_results": {"notes": ["In the vibration at 135 cm⁻¹, with the largest move of an atom taken as 0.1 Å, the first-order changes of length include −0.03 to +0.06 Å for Ti–O (1.75 to 2.02 Å long, and changing most at 2.02) and −0.10 to +0.14 Å for Ca–O (2.39 to 2.85 Å long, and changing most at 2.62).", "For the three strongest lines, the sites with at least 15% of the kinetic energy are: Ca1 (37%) in the A′ line at 135 cm⁻¹; O2 (23%), Ti (18%) and O7 (18%) in the A′ line at 244 cm⁻¹; O1 (23%) and O3 (22%) in the A′ line at 603 cm⁻¹. An element's sites are numbered in the structure's order.", "Polar modes are given at their transverse frequencies, with only the Raman area that is scattered within about 15 cm⁻¹ of those. Their longitudinal and oblique waves scatter at other frequencies, up to 1195 cm⁻¹, and are left out of the lines, the total and the shares."]}, "run_times": {"this_property": ["r²SCAN DFPT Γ-point phonons, permittivity and Born charges with their ground state (28 atoms, 32 k-points, further k-points of its own for the field's response): 62 s on 16 vCPUs (AMD EPYC).", "r²SCAN DFPT Raman tensors and χ⁽²⁾ with their ground state (28 atoms, 3×3×3 k-mesh, 80-point k-mesh for the density and further k-points of its own for the field's response): 8.1 min on 16 vCPUs (Intel Xeon).", "Together these used 2.4 vCPU-hours."]}}